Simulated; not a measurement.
{"what": "One Ar atom of 25 eV hits bare Si(100), with buckled dimers (p(2×2)), after adding 10.2 Cl per nm², along the normal, as an ion from a plasma would", "aimed_at": "point 1 of an evenly scattered sequence", "series": "Other records change one of the energy, the projectile, the angle, the aim and the surface.", "method": "Born–Oppenheimer dynamics on r²SCAN forces from plane-wave PAW DFT in VASP, at a cutoff of 400 eV, with the PAW files Si_GW, H_GW, Cl_h and Ar_GW, the Γ point, Gaussian smearing of 0.08 eV and no dipole correction. Our script moved the atoms by velocity Verlet, with a varying time step. The slab was relaxed in r²SCAN, to forces of 0.03 eV/Å, and starts at rest, with no thermal or zero-point motion. The Ar arrives as a neutral atom with 25 eV far from the surface, and stands for an ion that has been neutralised on its way in. The atoms at the slab's back are on weak springs, with friction and a mass of at least 16 daltons, so that they take up the shock as a deep solid would. Atoms over 6.1 Å to the side of the first contact have a weaker friction, which takes up what would have spread sideways, unless the projectile has touched them or they're off their sites. Spin-polarised states are tried as atoms come loose. They're also tried every 70 steps while a bond is broken. If a trial's state is lower, and the atom or group that gains the moment is loose, that gets the difference back as motion, having been pulled back by too high a state. Otherwise the difference is lost. Whatever comes clear of the slab is taken out of the cell, and its energy is corrected for the rest of its way by calculating it and the slab apart. The run ends 60 fs after the last atom had 1 eV or was on its way out, or at a limit of time or steps. It goes on for up to 510 fs after the hardest collision while a halogen, or a projectile heavier than He, is driven in and most of the energy is potential, since it may then rebound. If a bond has changed, an atom other than H is over 2 Å from its place, or the slab has gained or lost an atom, it's then relaxed with its back held, which is a sudden quench.", "surface": "The slab was cut from the bulk crystal, with 7 atomic layers and an H-capped back. The lowest 2 layers and their H are held. The p(2×2) buckling stands in for the real face's closely related c(4×2). The modified layer is the lowest of 11,095 structures that a search on learned potentials tried, of which r²SCAN+rVV10 in our DFT code relaxed and ranked the best. It needn't be the form that a plasma leaves. For this impact it was repeated sideways, to 2 times the area and thickened by 2.7 Å of its crystal. The cell is Si₁₄₄Cl₂₄H₃₂, over 236 Å², and 15.7 Å thick. Here only 64 atoms count as its back, and the rest are free. Before the impact, as judged by distance, 24 of the cell's 24 Cl atoms are already bonded to the host (as 14 SiCl, 2 SiCl₂ and 2 SiCl₃).", "known_errors": "This is one trajectory, and no yield or mean. The first collision changes smoothly with the aim and the energy, but what leaves and what damage stays can change wholly with a shift of a few tenths of an Å, as a real surface's vibrations would bring. The surface is undamaged, where one under a plasma is soon disordered. The electrons stay in their ground state, so an ion's neutralisation energy and any heating of the electrons are left out. Along the part of its path that lies no more than 1 Å outside the slab, Lindhard and Scharff's formula puts the projectile's loss to them at 2.7 eV (11% of its energy), which is only a rough guide for so slow an atom. The usual cells' sizes and frictions were tested with the learned potential NEP89 and a ZBL repulsion, on 780 impacts of Ar at 25 to 75 eV on 13 surfaces, against cells of about 800 to 1,500 atoms, which for the amorphous ones were wider but no deeper. The projectile's fate was the same in 97%, and the energy that it kept differed by a mean 0.4% of the impact's. Where either cell lost an atom off its top, both lost as many in about 70%. The counts of broken bonds differed by 28% of their mean. This sort of impact hasn't been checked against measurements.", "depths": "Depths count down from the host's top, which is the highest atom of its own elements in the slab at rest, outside any loose molecule, and are negative above that. Bonds are judged by distance.", "first_atoms_near_the_line_of_flight_in_r²SCAN": [{"atom": "Cl", "depth_Å": 0.66, "off_the_line_by_Å": 1.55, "bonded_to": "1 Si", "its_shortest_bond_Å": 2.07, "Bader_charge_e": -0.73}, {"atom": "Cl", "depth_Å": 1.95, "off_the_line_by_Å": 1.81, "bonded_to": "1 Si", "its_shortest_bond_Å": 2.07, "Bader_charge_e": -0.75}, {"atom": "Si", "depth_Å": 4.05, "off_the_line_by_Å": 0.89, "bonded_to": "4 Si", "its_shortest_bond_Å": 2.36}, {"atom": "Si", "depth_Å": 5.31, "off_the_line_by_Å": 1.6, "bonded_to": "4 Si", "its_shortest_bond_Å": 2.39}], "outcome_in_r²SCAN": "The Ar is reflected, and keeps 2.09 eV (8.4% of its energy). Nothing else leaves within 506 fs. Once relaxed, atoms of the slab that have moved by over 1 Å: 3 Cl (the deepest began 3.0 Å beneath the host's top). The furthest move is 3.84 Å. Bonds between its remaining atoms that are broken: 1 Si–Cl. New ones: 2 Si–Cl (2.33 to 2.35 Å).", "the_trajectory_in_r²SCAN": {"fs": 506, "steps": 196, "the_projectile's_greatest_depth_Å": 4.12, "its_closest_approaches_Å": {"Cl": 1.92, "Si": 2.1}, "what_came_clear": [{"what": "Ar", "through": "the top", "clear_after_fs": 446, "kinetic_energy_far_away_eV": 2.09, "degrees_from_the_normal": 15, "turned_by_degrees": 165, "cost_of_the_rest_of_its_way_when_taken_out_eV": 0.01}], "greatest_kinetic_energy_of_one_of_the_slab's_atoms_eV": {"Si": {"in_the_trajectory": 1.62, "from_a_head-on_collision_of_two_free_atoms": 24.24}, "Cl": {"in_the_trajectory": 5.42, "from_a_head-on_collision_of_two_free_atoms": 24.91}}, "where_the_energy_is_at_the_end_eV": {"the_motion_of_all_that_left": 2.09, "the_motion_of_all_that_stayed": 5.21, "potential_energy": 8.12, "taken_up_by_friction": 9.51, "lost_by_the_total's_error": 0.06}, "some_steps": {"columns": ["fs", "the projectile's depth, Å", "its kinetic energy, eV", "its nearest atom, Å", "the slab's kinetic energy, eV", "the potential energy, eV"], "rows": [[1.2, -2.65, 25.03, "Cl 3.66", 0.0, -0.02], [7.1, -2.0, 24.96, "Cl 3.09", 0.0, 0.05], [13.0, -1.35, 24.35, "Cl 2.55", 0.01, 0.64], [19.1, -0.71, 21.86, "Cl 2.12", 0.18, 2.97], [25.7, -0.07, 17.8, "Cl 1.97", 1.64, 5.59], [32.9, 0.53, 15.62, "Cl 2.17", 4.16, 5.22], [40.9, 1.09, 11.11, "Cl 1.92", 6.83, 7.1], [90.7, 3.34, 7.08, "Si 2.53", 7.28, 10.68], [196.8, 2.58, 1.96, "Cl 2.69", 8.32, 12.92], [340.8, -0.56, 1.89, "Cl 2.97", 6.84, 10.62], [445.8, -3.78, 2.1, "Cl 4.10", 6.25, 8.4], [487.8, null, null, null, 5.75, 7.94]]}}, "the_hardest_collision": {"about": "The step with the greatest force on the projectile, before anything had left. Its potential energy counts from the slab at rest and the projectile far away, and is a single point in each method on r²SCAN's structures. ", "fs": 40.9, "depth_Å": 1.09, "nearest_atom": "Cl", "distance_Å": 1.92, "r²SCAN_force_eV_per_Å": 15.6, "the_projectile's_kinetic_energy_eV": 11.11, "potential_energy_eV": {"r²SCAN": 7.1, "r²SCAN+rVV10": 6.92, "PBEsol": 6.46, "RPBE": 7.57}, "the_methods'_spread": "1.11 eV, which is 4% of the impact's energy"}, "afterwards": {"about": "The slab was relaxed in r²SCAN to forces of 0.05 eV/Å, which can leave a few tenths of an eV of strain. The lasting energy is that of this slab, and of each atom or group that was taken out, relaxed and at rest, over the untouched slab's and the free projectile's. The other methods' are single points on r²SCAN's structures. One k-point couples the damage to its periodic images, so each method's value includes +0.04 eV, by which a shifted 2×2 mesh changes r²SCAN's on the same structures.", "lasting_energy_eV (negative is downhill)": {"r²SCAN": 2.4, "r²SCAN+rVV10": 2.35, "PBEsol": 1.9, "RPBE": 2.35}, "methods_on_its_sign": "they agree", "starting_places_with_no_like_atom_within_1_Å": "3 Cl", "the_furthest_moves_of_over_1_Å": ["Cl from 1.78 -0.35 -1.95 to 4.54 2.29 -2.39", "Cl from 6.42 -3.97 -3.03 to 5.64 -3.25 -2.96", "Cl from 4.07 -2.50 -1.21 to 3.35 -1.74 -1.10"]}, "starting_structure": {"about": "36 atoms at and beneath the first contact, relaxed in r²SCAN. All places are in Cartesian Å, with x and y from the aim, and z from the host's top. The line of flight crosses x = y = 0 at z = 3.02.", "cell": [[10.872, 10.872, 0.0], [-10.872, 10.872, 0.0], [0.0, 0.0, 29.7]], "r²SCAN_gap_on_these_k-points_eV": 1.4, "atoms": ["Cl 0.24 3.94 1.03", "Cl 2.74 1.81 0.64", "Cl 3.25 5.06 0.57", "Si 1.97 3.58 0.00", "Cl -0.94 1.24 -0.66", "Cl 0.06 -4.04 -1.08", "Cl -5.04 1.19 -1.07", "Cl 5.84 1.19 -1.07", "Cl -2.55 -1.71 -1.09", "Cl 4.07 -2.50 -1.21", "Cl -2.87 4.34 -1.24", "Cl 1.78 -0.35 -1.95", "Si 1.36 3.57 -2.31", "Si -0.50 2.03 -2.52", "Si 3.10 -1.69 -2.82", "Si 0.64 -4.97 -2.83", "Si 0.64 5.90 -2.83", "Si -2.72 -0.93 -2.99", "Si -4.56 0.63 -3.00", "Si -2.21 3.56 -3.03", "Cl -4.46 -3.97 -3.03", "Si -0.88 0.11 -4.05", "Si 1.77 -3.18 -4.06", "Si 4.52 -0.34 -4.17", "Si -1.02 5.17 -4.27", "Si -3.75 2.41 -4.30", "Si -3.49 -2.71 -4.34", "Si 2.30 3.06 -4.39", "Si 0.44 -1.54 -5.31", "Si 3.22 1.15 -5.47", "Si -2.24 -4.22 -5.61", "Si -2.27 1.17 -5.64", "Si 0.45 3.90 -5.65", "Si 1.80 -0.23 -6.77", "Si -0.86 -2.84 -6.88", "Si -0.89 2.51 -6.97"]}, "run_times": ["r²SCAN relaxation in VASP (200 atoms): 1,520 s on 32 vCPUs (AMD EPYC).", "single points of a free atom or molecule in VASP, in several spin states (r²SCAN) (1 atoms): 32 s on 16 vCPUs (AMD EPYC).", "a leg of a r²SCAN trajectory in VASP, 4 runs (201 atoms): 2,653 to 7,380 s each on 32 vCPUs (AMD EPYC).", "single points in VASP (r²SCAN, r²SCAN+rVV10, PBEsol, RPBE), 3 runs (200 to 201 atoms): 468 to 760 s each on 32 vCPUs (AMD EPYC).", "single points of a free atom or molecule in VASP, in several spin states (r²SCAN, r²SCAN+rVV10, PBEsol, RPBE) (1 atoms): 54 s on 16 vCPUs (AMD EPYC).", "r²SCAN relaxation in VASP, after an impact (200 atoms): 2,438 s on 32 vCPUs (AMD EPYC).", "single point in VASP (r²SCAN), 2 runs (200 atoms): 723 to 1,073 s each on 32 vCPUs (AMD EPYC, Intel Xeon).", "r²SCAN single point in VASP, with Bader's charges by critic2 (200 atoms): 354 s on 32 vCPUs (Intel Xeon)."]}